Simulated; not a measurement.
{"series": "Pt in conducting borides, oxides and phosphides, between the sites", "what_changes": "the host", "about": "These values are gathered from the members' own records, and the series may have further members that aren't given here. A pair of members is compared in the methods that have both. The methods disagree on it if two put it in opposite orders, each by more than any stated margin, and it's otherwise too close to tell if one is within that margin. Signs are counted likewise. A percentage is null where the mean size is within the margin. Agreement between methods doesn't show that they're right.", "quantities": [{"quantity": "the solution energy from the guest's element, in eV", "methods_and_checks": [{"for": ["TiB₂", "ZrB₂", "NbB₂", "MoP", "HfB₂", "TaB₂", "IrO₂"], "about": "Calculated in the DFT code at 0 K, at r²SCAN's structures, which began from a learned potential's search. The other methods are single points. These solution energies haven't been checked against measurements."}, {"for": ["RuO₂"], "about": "The other methods are single points. These solution energies haven't been checked against measurements."}], "members": [{"member": "TiB₂", "note": "In its lowest form the guest has taken a host atom's site, and pushed that atom out. Its own record lists a doubt.", "r²SCAN": 9.7, "PBEsol": 9.67, "RPBE": 9.31, "optB86b-vdW": 9.58}, {"member": "ZrB₂", "note": "In its lowest form the guest has taken a host atom's site, and pushed that atom out. Its own record lists a doubt.", "r²SCAN": 7.09, "PBEsol": 7.43, "RPBE": 7.02, "optB86b-vdW": 7.23}, {"member": "NbB₂", "note": "In its lowest form the guest has taken a host atom's site, and pushed that atom out. Its own record lists a doubt.", "r²SCAN": 6.58, "PBEsol": 6.85, "RPBE": 6.47, "optB86b-vdW": 6.62}, {"member": "MoP", "r²SCAN": 5.52, "PBEsol": 5.58, "RPBE": 5.29, "optB86b-vdW": 5.49}, {"member": "RuO₂"}, {"member": "HfB₂", "note": "In its lowest form the guest has taken a host atom's site, and pushed that atom out. Its own record lists a doubt.", "r²SCAN": 8.11, "PBEsol": 8.32, "RPBE": 7.73, "optB86b-vdW": 8.07}, {"member": "TaB₂", "note": "In its lowest form the guest has taken a host atom's site, and pushed that atom out. Its own record lists a doubt.", "r²SCAN": 6.47, "PBEsol": 6.69, "RPBE": 6.16, "optB86b-vdW": 6.42}, {"member": "IrO₂", "r²SCAN": 6.34, "PBEsol": 6.35, "RPBE": 6.21, "optB86b-vdW": 6.18}]}, {"quantity": "the migration barrier as an interstitial, along the easiest direction, in eV", "methods_and_checks": [{"for": ["TiB₂", "ZrB₂", "NbB₂", "MoP", "HfB₂", "TaB₂", "IrO₂"], "about": "Calculated in the DFT code at 0 K, at r²SCAN's structures, which began from a learned potential's search. The other methods are single points. Interstitials' barriers in compounds haven't been checked against measurements."}, {"for": ["RuO₂"], "about": "The other methods are single points. Interstitials' barriers in compounds haven't been checked against measurements."}], "members": [{"member": "TiB₂", "note": "In its lowest form the guest has taken a host atom's site, and pushed that atom out. Its own record lists a doubt.", "r²SCAN": 2.35, "PBEsol": 2.37, "RPBE": 2.27, "optB86b-vdW": 2.24}, {"member": "ZrB₂", "note": "In its lowest form the guest has taken a host atom's site, and pushed that atom out. Its own record lists a doubt.", "r²SCAN": 4.44, "PBEsol": 4.3, "RPBE": 4.21, "optB86b-vdW": 4.33}, {"member": "NbB₂", "note": "In its lowest form the guest has taken a host atom's site, and pushed that atom out. Its own record lists a doubt.", "r²SCAN": 4.57, "PBEsol": 4.49, "RPBE": 4.39, "optB86b-vdW": 4.38}, {"member": "MoP", "r²SCAN": 1.97, "PBEsol": 1.81, "RPBE": 1.81, "optB86b-vdW": 1.87}, {"member": "RuO₂"}, {"member": "HfB₂", "note": "In its lowest form the guest has taken a host atom's site, and pushed that atom out. Its own record lists a doubt.", "r²SCAN": 4.69, "PBEsol": 4.46, "RPBE": 4.59, "optB86b-vdW": 4.51}, {"member": "TaB₂", "note": "In its lowest form the guest has taken a host atom's site, and pushed that atom out. Its own record lists a doubt.", "r²SCAN": 4.61, "PBEsol": 4.52, "RPBE": 4.32, "optB86b-vdW": 4.42}, {"member": "IrO₂", "note": "Its own record lists a doubt.", "r²SCAN": 0.37, "PBEsol": 0.38, "RPBE": 0.35, "optB86b-vdW": 0.37}]}]}